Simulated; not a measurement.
{"formula": "ZrTe2At2", "space_group": "P-1", "property": "orbital make-up of the electronic states", "method": {"name": "r²SCAN+rVV10, with Löwdin's projections of the states", "program": "our DFT code", "known_error": "In our tests on 61 crystals, our DFT code and VASP agreed within 0.05 eV on a centre and 1 point on a share nine times in ten, but another choice of orbitals often changes a share by 10 to 60% of itself, and typically moves a centre by 0.1 eV, or by 0.3 for an early metal's d and 0.7 for a metal's p."}, "notes": ["Our DFT code projects the states on free atoms' orbitals, made orthogonal by Löwdin's method, and our own script averages over energy, so counts and shares are approximate.", "A shell's centre is the mean energy of the middle 80% of its filled states, over all its element's atoms, and its marks are the means around their 10% and 90% points. Its count includes its share of the bonds, so a formally empty shell has one too.", "Energies are from the valence-band top, and states are counted down to −17 eV. A shell may have gaps between its marks, so its centre is a mean and needn't be a level. Weight in a distant band can pull a mark far out, and the centre too.", "The shares of the highest filled and the lowest empty state are means over any states that are degenerate with them. Those within 0.3 eV can differ, since a flatter band nearby can outweigh that state.", "The rest of the states lies in shells that aren't named, such as most elements' outer s, or in no orbital, as between the atoms. Most metals' empty p shells aren't projected on, so their neighbours' counts and shares take in part of that weight.", "These states are calculated without spin–orbit coupling, which would split At 6p and Te 5p, and could mix or swap the make-up of the band edges.", "The remaining notes are on the crystal's structure and ground state.", "Nearly all the compounds of At from which the hull is built are copies of like elements' compounds, so a missing competing phase is likelier than usual.", "Spin–orbit coupling, left out unless a result names it, is strong in At. In our r²SCAN tests it raised four astatides' formation energies by 0.2 eV per At atom, lowered KAtF₄'s by as much, and narrowed the astatides' gaps by up to 0.9 eV.", "The ground state's two gaps alone don't show whether spin–orbit coupling has inverted the bands.", "Without spin–orbit coupling, a narrow gap in r²SCAN+rVV10 of a compound of Sb, Te, Hg or Tl can be too wide as well as too narrow.", "With spin–orbit coupling a gap in r²SCAN+rVV10 is usually too narrow, unless the bands are inverted, so it needn't be nearer the real one than the gap without."], "values": {"filled_shells": {"Zr 4d": {"electrons_per_atom": 2.9, "centre_eV": -2.31, "lower_mark_eV": null, "upper_mark_eV": -0.6}, "Te 5s": {"electrons_per_atom": 1.9, "centre_eV": -11.04, "lower_mark_eV": -12.7, "upper_mark_eV": -7.1}, "Te 5p": {"electrons_per_atom": 4.1, "centre_eV": -2.71, "lower_mark_eV": -5.0, "upper_mark_eV": -0.7}, "At 6p": {"electrons_per_atom": 5.2, "centre_eV": -2.31, "lower_mark_eV": -4.1, "upper_mark_eV": -0.8}}, "shares_within_0.3_eV_of_the_valence_band_top_percent": {"Te 5p": 47, "At 6p": 33, "Zr 4d": 18, "the rest": 1}, "shares_within_0.3_eV_of_the_conduction_band_bottom_percent": {"Zr 4d": 67, "Te 5p": 17, "At 6p": 10, "Te 5s": 1, "the rest": 4}, "shares_of_the_highest_filled_state_percent": {"Te 5p": 49, "At 6p": 34, "Zr 4d": 16, "the rest": 1}, "shares_of_the_lowest_empty_state_percent": {"Zr 4d": 78, "Te 5p": 9, "At 6p": 8, "the rest": 4}}, "structure": {"cell": {"a": 7.592, "b": 7.757, "c": 8, "alpha": 67.93, "beta": 69.26, "gamma": 60.79}, "sites": [["Zr", "2i", 0.1316, 0.2303, 0.0023], ["Te", "2i", 0.0833, 0.5862, 0.6717], ["Te", "2i", 0.2608, 0.4674, 0.1141], ["At", "2i", 0.1765, 0.9848, 0.7567], ["At", "2i", 0.41, 0.8509, 0.2444]], "relaxed_in": "r²SCAN+rVV10", "starting_structure": "a guess, made by putting other elements into another crystal's structure, with its cell estimated from like compounds, by learned potentials and a fit to DFT's volumes"}, "ground_state": {"method": "r²SCAN+rVV10", "program": "our DFT code", "energy_above_hull_meV_per_atom": 16, "magnetic_order": "none"}, "notes_on_the_results": {"notes": ["Part of Zr 4d lies far down, among the s bands, which pull its lower mark down to −7.0 eV, so that isn't given as a value."]}, "run_times": {"this_property": ["Our DFT code, r²SCAN+rVV10 single point with density of states (10 atoms, 100 k-points, 648-point k-mesh for the density of states): 1.9 min on 16 vCPUs (Intel Xeon)."]}}